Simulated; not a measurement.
{"material": "Pm-3m SrTiO₃(100) on P-3m1 CaMg₂Sb₂(0001)", "family": "junctions of semiconductors and insulators", "design": {"substrate": "CaMg2Sb2", "film": "SrTiO3", "fit": 1}, "method": "One abrupt interface between two stoichiometric slabs in vacuum, at 0 K, with the film strained to the substrate. Indices are on the axes of each space group's standard setting. Each crystal was relaxed beforehand in r²SCAN+rVV10 in VASP. The learned potential PET-MAD ranked its faces and endings, and with D3 chose the arrangement, and but for magnetic metals and some other magnets set the film's thinning and inner displacements and each slab's far face, which DFT holds as they are. r²SCAN+rVV10 in our DFT code (PAW, 480 eV, dipole correction) relaxed up to 6 Å on each side of the interface, and the same atoms of each slab alone, for up to three pairs of endings. The values are those of the pair with the highest work of separation less the cost of its two cuts, which is the potential's less what the bare slabs gain in DFT. Band edges are those of the unstrained bulk crystals in HSE06, plus any spin–orbit shift from r²SCAN in VASP, lined up by the atoms' potentials in each slab's middle, and followed to the interface along any field there.", "check_against_measurements": {"summary": "The valence offsets were compared with published measurements on 103 pairs, whatever face was measured, and the conduction offsets on 40, many of them derived from measured gaps. They were 0.91 and 0.93 eV off (root mean square). Half of the valence offsets were within 0.38 eV, but 19 missed by over 1 eV, and the worst by 3.9 eV. Sorted afterwards, those with a face that is said to be made neutral by a partly filled plane, or with a warning of a field, did no better than predicting no change, and those with a gap of over 6 eV were about 1.2 eV off. The work and the dipole are unchecked. About a fifth of the library was added after this comparison: most of its magnets, ordered alloys and semimetals, every crystal of over 24 atoms, and those with Pr, Nd or a noble gas.", "properties": {"valence offset": {"bar": "missed, with a mean error in a change of 0.92 eV, against a bar of 0.35 and 1.76 for predicting no change", "least_change_taken_as_resolved": "0.95 eV"}, "conduction offset": {"bar": "missed, with a mean error in a change of 0.70 eV, against a bar of 0.35 and 1.42 for predicting no change", "least_change_taken_as_resolved": "0.95 eV"}}}, "warnings": ["Nothing tests how far the two crystals would react in time, or whether this interface could be grown. Other faces, endings or oxygen contents can give very different values."], "caution": "Some of these results are doubtful; see the notes after them.", "substrate": {"formula": "CaMg2Sb2", "space_group": "P-3m1", "lattice_lengths_A": [4.652, 4.652, 7.538], "face": "(0001)", "cells_in_the_ending": 1, "outer_planes_before_relaxing": "Mg, Sb at 0.9 Å, Ca at 2.8 Å", "on_the_relaxed_bare_face": "each element's outermost atom lies at a depth of 0.0 Å for Mg, 0.6 Å for Sb and 2.6 Å for Ca", "hse06_gap_eV": 1.17, "r2scan_rvv10_gap_without_spin_orbit_coupling_eV": 1.15, "spin_orbit_coupling_included": true, "bare_ionisation_energy_eV": 3.88, "bare_electron_affinity_eV": 2.7}, "film": {"formula": "SrTiO3", "space_group": "Pm-3m", "lattice_lengths_A": [3.902, 3.902, 3.902], "face": "(100)", "cells_in_the_ending": 1, "outer_planes_before_relaxing": "TiO₂, SrO at 2.0 Å", "on_the_relaxed_bare_face": "each element's outermost atom lies at a depth of 0.0 Å for O, 0.1 Å for Ti and 1.9 Å for Sr", "note": "The lattice lengths are the unstrained crystal's, and the bare levels the strained film's.", "hse06_gap_eV": 3.34, "r2scan_rvv10_gap_without_spin_orbit_coupling_eV": 2.27, "spin_orbit_coupling_included": true, "bare_ionisation_energy_eV": 7.16, "bare_electron_affinity_eV": 3.83}, "fit": "6 cells of SrTiO₃(100) on 5 of CaMg₂Sb₂(0001), with [001] along [1-100], in 93.7 Å² and 225 atoms; the film is strained by +3.2% and −0.7% in the plane and −0.5% along its normal", "values": {"valence_offset_eV": -3.37, "conduction_offset_eV": -1.21, "work_of_separation_J_per_m2": 1.32, "shortest_distance_across_A": 2.04, "interface_dipole_eV": -0.08, "alignment": "a broken gap (type III), with the lower conduction edge in SrTiO₃ and the higher valence edge in CaMg₂Sb₂"}, "standard_errors": {"valence_offset_eV": 0.2, "conduction_offset_eV": 0.2, "interface_dipole_eV": 0.2}, "definitions": {"valence_offset_eV": "The film's valence edge less the substrate's.", "conduction_offset_eV": "The film's conduction edge less the substrate's.", "work_of_separation_J_per_m2": "The energy to part the interface into two relaxed slabs, with the film still strained.", "shortest_distance_across_A": "The shortest distance between an atom of the substrate and one of the film.", "interface_dipole_eV": "How far joining raises the film's levels against the substrate's, from where a common vacuum level puts them.", "standard_errors": "Rough allowances for tied endings, a field in a slab, charge in r²SCAN's bands or a semimetal's gap on the k-mesh. They aren't statistical, and leave out the method's own error."}, "search": ["the learned potential PET-MAD, with D3's dispersion, relaxed 32 placings of 2 pairs of endings, and has a work of separation of 1.45 J/m² for this one", "CaMg₂Sb₂ ends, before relaxing and in one cell of its face, in Mg, Sb at 0.9 Å, Ca at 2.8 Å", "SrTiO₃ ends, before relaxing and in one cell of its face, in TiO₂, SrO at 2.0 Å"], "other_endings": ["in the same DFT with SrTiO₃ ending in SrO, TiO₂ at 2.0 Å, which ranks 0.12 J/m² behind: valence offset −3.21 eV, conduction offset −1.05 eV, dipole −2.49 eV and work of separation 1.19 J/m², with a bare ionisation energy of 4.60 eV for SrTiO₃ and O–Mg nearest across (its joined cell's furthest atom, of Mg, moved 1.90 Å; less sure, for charge in r²SCAN's own bands and a rearranged joined cell)"], "bonding": "shortest distance across 2.04 Å (O–Mg, the film's atom first); contacts within 1.17 times their covalent radii and 0.7 Å of both atoms' shortest: O–Mg 10.7 per nm² at 2.04–2.27 Å, Ti–Sb 5.3 per nm² at 2.91–3.39 Å", "structure": {"cell_A": [[0.0, 8.057, 0.0], [-11.63, -4.029, 0.0], [0.0, 0.0, 53.76]], "symbols": "Mg Sb Ca Sb Mg Mg Sb Ca Sb Mg Mg Sb Ca Sb Mg Mg Sb Ca Sb Mg Mg Sb Ca Sb Mg Mg Sb Ca Sb Mg Mg Sb Ca Sb Mg Mg Sb Ca Sb Mg Mg Sb Ca Sb Mg Mg Sb Ca Sb Mg Mg Sb Ca Sb Mg Mg Sb Ca Sb Mg Mg Sb Ca Sb Mg Mg Sb Ca Sb Mg Mg Sb Ca Sb Mg Sr O Ti O O Sr O Ti O O Sr O Ti O O Sr O Ti O O Sr O Ti O O Sr O Ti O O Sr O Ti O O Sr O Ti O O Sr O Ti O O Sr O Ti O O Sr O Ti O O Sr O Ti O O Sr O Ti O O Sr O Ti O O Sr O Ti O O Sr O Ti O O Sr O Ti O O Sr O Ti O O Sr O Ti O O Sr O Ti O O Sr O Ti O O Sr O Ti O O Sr O Ti O O Sr O Ti O O Sr O Ti O O Sr O Ti O O Sr O Ti O O Sr O Ti O O Sr O Ti O O Sr O Ti O O", "substrate_atoms": 75, "positions_from_the_learned_potential_A": [[-6.98, 1.35, 7.04], [-9.3, 2.69, 7.63], [-9.3, 0.0, 9.59], [-6.98, 1.34, 11.42], [-9.3, 2.69, 12.34], [-6.98, 1.34, 14.32], [-9.3, 2.69, 15.25], [-9.3, 0.0, 17.1], [-6.98, 1.34, 18.96], [-9.3, 2.69, 19.88], [-6.98, 1.34, 21.86], [-9.31, 2.68, 22.76], [-9.33, 0.01, 24.63], [-7.02, 1.26, 26.42], [-9.45, 2.78, 27.13], [-2.33, 1.35, 7.04], [-4.65, 2.69, 7.63], [-4.65, 0.0, 9.59], [-2.33, 1.34, 11.42], [-4.65, 2.69, 12.34], [-2.33, 1.34, 14.32], [-4.65, 2.69, 15.25], [-4.65, 0.0, 17.1], [-2.33, 1.34, 18.96], [-4.65, 2.69, 19.88], [-2.33, 1.34, 21.86], [-4.65, 2.68, 22.76], [-4.63, 0.01, 24.66], [-2.16, 1.34, 26.46], [-4.55, 2.77, 27.1], [-4.65, 5.38, 7.04], [-6.98, -1.34, 7.63], [-6.97, 4.03, 9.59], [-4.65, 5.37, 11.42], [-6.98, -1.34, 12.34], [-4.65, 5.37, 14.32], [-6.98, -1.34, 15.25], [-6.98, 4.03, 17.1], [-4.65, 5.37, 18.96], [-6.98, -1.34, 19.88], [-4.65, 5.37, 21.86], [-6.98, -1.34, 22.74], [-6.98, 4.01, 24.61], [-4.74, 5.43, 26.33], [-6.92, -1.33, 27.88], [-9.31, -2.68, 7.04], [-0.0, 2.69, 7.63], [-11.63, -4.03, 9.59], [-9.3, -2.69, 11.42], [0.0, 2.69, 12.34], [-9.3, -2.69, 14.32], [0.0, 2.69, 15.25], [0.0, 0.0, 17.1], [-9.3, -2.69, 18.96], [0.0, 2.69, 19.88], [-9.3, -2.69, 21.86], [-11.63, -1.34, 22.74], [-0.02, 0.01, 24.64], [-9.18, -2.6, 26.34], [-11.06, -1.05, 27.92], [-0.0, 5.38, 7.04], [-2.33, 6.72, 7.63], [-2.32, 4.03, 9.59], [-11.63, 1.34, 11.42], [-2.33, 6.71, 12.34], [-11.63, 1.34, 14.32], [-2.33, 6.71, 15.25], [-2.33, 4.03, 17.1], [-11.63, 1.34, 18.96], [-2.33, 6.71, 19.88], [-11.63, 1.34, 21.86], [-2.33, 6.72, 22.75], [-2.31, 4.01, 24.63], [-0.19, 5.37, 26.4], [-2.56, 6.79, 27.67], [-3.03, -0.92, 46.5], [-4.96, 0.94, 46.72], [-4.97, 1.09, 44.84], [-3.03, 0.99, 44.78], [-4.97, -1.04, 44.8], [-3.03, -0.98, 42.79], [-4.96, 0.98, 42.84], [-4.97, 1.0, 40.92], [-3.03, 1.0, 40.92], [-4.97, -1.01, 40.92], [-3.03, -1.01, 38.98], [-4.97, 1.0, 38.98], [-4.97, 1.0, 37.04], [-3.03, 1.0, 37.04], [-4.97, -1.01, 37.04], [-3.03, -1.01, 35.1], [-4.97, 1.0, 35.1], [-4.97, 0.93, 33.21], [-3.03, 1.08, 33.17], [-4.94, -0.96, 33.14], [-3.02, 6.95, 31.24], [-4.96, 1.1, 31.28], [-5.07, 0.91, 29.46], [-3.09, 0.83, 29.49], [-5.29, -0.89, 29.25], [-3.03, 3.11, 46.5], [-4.96, 4.97, 46.72], [-4.97, 5.12, 44.84], [-3.03, 5.02, 44.78], [-4.97, 2.99, 44.8], [-3.03, 3.05, 42.79], [-4.96, 5.01, 42.84], [-4.97, 5.03, 40.92], [-3.03, 5.03, 40.92], [-4.97, 3.02, 40.92], [-3.03, 3.02, 38.98], [-4.97, 5.03, 38.98], [-4.97, 5.03, 37.04], [-3.03, 5.03, 37.04], [-4.97, 3.02, 37.04], [-3.03, 3.02, 35.1], [-4.97, 5.03, 35.1], [-4.95, 4.95, 33.18], [-3.02, 5.05, 33.15], [-4.99, 3.08, 33.17], [-3.03, 2.92, 31.22], [-4.9, 5.03, 31.15], [-4.98, 4.9, 29.22], [-2.94, 5.38, 29.16], [-4.76, 3.06, 29.12], [-6.91, -0.92, 46.5], [-8.84, 0.94, 46.72], [-8.85, 1.09, 44.84], [-6.9, 0.99, 44.78], [-8.84, -1.04, 44.8], [-6.91, -0.98, 42.79], [-8.84, 0.98, 42.84], [-8.84, 1.0, 40.92], [-6.9, 1.0, 40.92], [-8.84, -1.01, 40.92], [-6.9, -1.01, 38.98], [-8.84, 1.0, 38.98], [-8.84, 1.0, 37.04], [-6.9, 1.0, 37.04], [-8.84, -1.01, 37.04], [-6.9, -1.01, 35.1], [-8.84, 1.0, 35.1], [-8.85, 0.93, 33.21], [-6.91, 1.02, 33.16], [-8.86, -0.96, 33.14], [-6.9, -1.16, 31.29], [-8.92, 1.1, 31.25], [-8.77, 0.88, 29.43], [-6.91, 1.29, 29.58], [-8.47, -0.92, 29.27], [-6.91, 3.11, 46.5], [-8.84, 4.97, 46.72], [-8.85, -2.94, 44.84], [-6.9, 5.02, 44.78], [-8.84, 2.99, 44.8], [-6.91, 3.05, 42.79], [-8.84, -3.05, 42.84], [-8.84, -3.03, 40.92], [-6.9, 5.03, 40.92], [-8.84, 3.02, 40.92], [-6.9, 3.02, 38.98], [-8.84, -3.03, 38.98], [-8.84, -3.03, 37.04], [-6.9, 5.03, 37.04], [-8.84, 3.02, 37.04], [-6.9, 3.02, 35.1], [-8.84, -3.03, 35.1], [-8.86, 4.95, 33.18], [-6.9, 5.09, 33.12], [-8.81, 3.07, 33.17], [-6.93, 3.04, 31.28], [-8.87, -3.03, 31.16], [-8.95, 4.92, 29.24], [-6.88, 4.98, 29.21], [-9.12, 3.07, 29.14], [-10.79, -0.92, 46.5], [-1.09, 4.97, 46.72], [-1.09, 5.12, 44.84], [-10.78, 0.99, 44.78], [-1.09, 2.99, 44.8], [-10.78, -0.98, 42.79], [-1.09, 5.01, 42.84], [-1.09, 5.03, 40.92], [-10.78, 1.0, 40.92], [-1.09, 3.02, 40.92], [-10.78, -1.01, 38.98], [-1.09, 5.03, 38.98], [-1.09, 5.03, 37.04], [-10.78, 1.0, 37.04], [-1.09, 3.02, 37.04], [-10.78, -1.01, 35.1], [-1.09, 5.03, 35.1], [-1.08, 4.96, 33.19], [-10.78, 1.08, 33.19], [-1.06, 3.09, 33.14], [-10.81, -1.09, 31.28], [-1.04, 5.12, 31.19], [-1.08, 4.91, 29.31], [-10.67, 0.64, 29.27], [-1.21, 3.11, 29.28], [-10.79, 3.11, 46.5], [-1.09, 0.94, 46.72], [-1.09, 1.09, 44.84], [-10.78, -3.04, 44.78], [-1.09, 7.01, 44.8], [-10.78, 3.05, 42.79], [-1.09, 0.98, 42.84], [-1.09, 1.0, 40.92], [-10.78, -3.03, 40.92], [-1.09, 7.05, 40.92], [-10.78, 3.02, 38.98], [-1.09, 1.0, 38.98], [-1.09, 1.0, 37.04], [-10.78, -3.03, 37.04], [-1.09, 7.05, 37.04], [-10.78, 3.02, 35.1], [-1.09, 1.0, 35.1], [-1.11, 0.92, 33.17], [-10.77, -3.01, 33.17], [-1.12, 7.1, 33.15], [-10.81, 2.96, 31.22], [-1.06, 1.07, 31.22], [-1.21, 0.91, 29.3], [-10.81, -2.64, 29.23], [-0.99, 7.17, 29.24]], "relaxed_positions_A": [[-6.98, 1.35, 7.04], [-9.3, 2.69, 7.63], [-9.3, 0.0, 9.59], [-6.98, 1.34, 11.42], [-9.3, 2.69, 12.34], [-6.98, 1.34, 14.32], [-9.3, 2.69, 15.25], [-9.3, 0.0, 17.1], [-6.98, 1.34, 18.96], [-9.3, 2.69, 19.88], [-6.98, 1.34, 21.86], [-9.31, 2.68, 22.8], [-9.32, -0.01, 24.65], [-7.01, 1.28, 26.56], [-9.49, 2.78, 27.18], [-2.33, 1.35, 7.04], [-4.65, 2.69, 7.63], [-4.65, 0.0, 9.59], [-2.33, 1.34, 11.42], [-4.65, 2.69, 12.34], [-2.33, 1.34, 14.32], [-4.65, 2.69, 15.25], [-4.65, 0.0, 17.1], [-2.33, 1.34, 18.96], [-4.65, 2.69, 19.88], [-2.33, 1.34, 21.86], [-4.65, 2.67, 22.8], [-4.64, -0.01, 24.66], [-2.12, 1.34, 26.48], [-4.51, 2.76, 27.14], [-4.65, 5.38, 7.04], [-6.98, -1.34, 7.63], [-6.97, 4.03, 9.59], [-4.65, 5.37, 11.42], [-6.98, -1.34, 12.34], [-4.65, 5.37, 14.32], [-6.98, -1.34, 15.25], [-6.98, 4.03, 17.1], [-4.65, 5.37, 18.96], [-6.98, -1.34, 19.88], [-4.65, 5.37, 21.86], [-6.98, -1.34, 22.77], [-6.98, 4.0, 24.6], [-4.75, 5.41, 26.37], [-6.91, -1.34, 27.91], [-9.31, -2.68, 7.04], [-0.0, 2.69, 7.63], [-11.63, -4.03, 9.59], [-9.3, -2.69, 11.42], [0.0, 2.69, 12.34], [-9.3, -2.69, 14.32], [0.0, 2.69, 15.25], [0.0, 0.0, 17.1], [-9.3, -2.69, 18.96], [0.0, 2.69, 19.88], [-9.3, -2.69, 21.86], [-11.62, -1.34, 22.77], [-0.02, 0.01, 24.61], [-9.15, -2.63, 26.38], [-11.12, -1.08, 27.91], [-0.0, 5.38, 7.04], [-2.33, 6.72, 7.63], [-2.32, 4.03, 9.59], [-11.63, 1.34, 11.42], [-2.33, 6.71, 12.34], [-11.63, 1.34, 14.32], [-2.33, 6.71, 15.25], [-2.33, 4.03, 17.1], [-11.63, 1.34, 18.96], [-2.33, 6.71, 19.88], [-11.63, 1.34, 21.86], [-2.33, 6.71, 22.77], [-2.31, 4.0, 24.6], [-0.21, 5.37, 26.43], [-2.54, 6.78, 27.66], [-3.03, -0.9, 46.52], [-4.96, 0.97, 46.74], [-4.97, 1.11, 44.86], [-3.02, 1.01, 44.8], [-4.96, -1.02, 44.82], [-3.03, -0.96, 42.81], [-4.96, 1.0, 42.86], [-4.96, 1.03, 40.94], [-3.02, 1.03, 40.94], [-4.96, -0.99, 40.94], [-3.02, -0.99, 39.0], [-4.96, 1.03, 39.0], [-4.96, 1.03, 37.06], [-3.02, 1.03, 37.06], [-4.96, -0.99, 37.06], [-3.02, -0.99, 35.12], [-4.96, 1.03, 35.12], [-4.97, 0.94, 33.21], [-3.02, 1.12, 33.21], [-4.93, -0.94, 33.16], [-3.02, 6.96, 31.24], [-4.9, 1.13, 31.3], [-5.08, 0.91, 29.46], [-3.1, 0.83, 29.5], [-5.28, -0.9, 29.29], [-3.03, 3.13, 46.52], [-4.96, 5.0, 46.74], [-4.97, 5.14, 44.86], [-3.02, 5.04, 44.8], [-4.96, 3.01, 44.82], [-3.03, 3.07, 42.81], [-4.96, 5.03, 42.86], [-4.96, 5.05, 40.94], [-3.02, 5.05, 40.94], [-4.96, 3.04, 40.94], [-3.02, 3.04, 39.0], [-4.96, 5.05, 39.0], [-4.96, 5.05, 37.06], [-3.02, 5.05, 37.06], [-4.96, 3.04, 37.06], [-3.02, 3.04, 35.12], [-4.96, 5.05, 35.12], [-4.95, 4.96, 33.18], [-3.02, 5.07, 33.16], [-5.0, 3.1, 33.2], [-3.03, 2.94, 31.21], [-4.9, 5.05, 31.17], [-4.98, 4.92, 29.22], [-2.93, 5.38, 29.18], [-4.77, 3.07, 29.14], [-6.91, -0.9, 46.52], [-8.84, 0.97, 46.74], [-8.84, 1.11, 44.86], [-6.9, 1.01, 44.8], [-8.84, -1.02, 44.82], [-6.9, -0.96, 42.81], [-8.84, 1.0, 42.86], [-8.84, 1.03, 40.94], [-6.9, 1.03, 40.94], [-8.84, -0.99, 40.94], [-6.9, -0.99, 39.0], [-8.84, 1.03, 39.0], [-8.84, 1.03, 37.06], [-6.9, 1.03, 37.06], [-8.84, -0.99, 37.06], [-6.9, -0.99, 35.12], [-8.84, 1.03, 35.12], [-8.85, 0.94, 33.2], [-6.91, 1.04, 33.16], [-8.87, -0.94, 33.16], [-6.9, -1.12, 31.31], [-8.97, 1.11, 31.27], [-8.77, 0.87, 29.43], [-6.9, 1.22, 29.72], [-8.47, -0.93, 29.29], [-6.91, 3.13, 46.52], [-8.84, 5.0, 46.74], [-8.84, -2.92, 44.86], [-6.9, 5.04, 44.8], [-8.84, 3.01, 44.82], [-6.9, 3.07, 42.81], [-8.84, -3.03, 42.86], [-8.84, -3.0, 40.94], [-6.9, 5.05, 40.94], [-8.84, 3.04, 40.94], [-6.9, 3.04, 39.0], [-8.84, -3.0, 39.0], [-8.84, -3.0, 37.06], [-6.9, 5.05, 37.06], [-8.84, 3.04, 37.06], [-6.9, 3.04, 35.12], [-8.84, -3.0, 35.12], [-8.86, 4.96, 33.18], [-6.89, 5.13, 33.14], [-8.8, 3.1, 33.19], [-6.93, 3.07, 31.27], [-8.87, -3.01, 31.19], [-8.94, 4.94, 29.24], [-6.89, 4.99, 29.21], [-9.11, 3.09, 29.17], [-10.78, -0.9, 46.52], [-1.08, 5.0, 46.74], [-1.09, 5.14, 44.86], [-10.78, 1.01, 44.8], [-1.09, 3.01, 44.82], [-10.78, -0.96, 42.81], [-1.08, 5.03, 42.86], [-1.09, 5.05, 40.94], [-10.78, 1.03, 40.94], [-1.09, 3.04, 40.94], [-10.78, -0.99, 39.0], [-1.09, 5.05, 39.0], [-1.09, 5.05, 37.06], [-10.78, 1.03, 37.06], [-1.09, 3.04, 37.06], [-10.78, -0.99, 35.12], [-1.09, 5.05, 35.12], [-1.07, 4.97, 33.19], [-10.79, 1.12, 33.24], [-1.05, 3.11, 33.17], [-10.81, -1.07, 31.28], [-1.01, 5.14, 31.21], [-1.08, 4.93, 29.32], [-10.65, 0.63, 29.25], [-1.21, 3.13, 29.31], [-10.78, 3.13, 46.52], [-1.08, 0.97, 46.74], [-1.09, 1.11, 44.86], [-10.78, -3.02, 44.8], [-1.09, 7.04, 44.82], [-10.78, 3.07, 42.81], [-1.08, 1.0, 42.86], [-1.09, 1.03, 40.94], [-10.78, -3.0, 40.94], [-1.09, 7.07, 40.94], [-10.78, 3.04, 39.0], [-1.09, 1.03, 39.0], [-1.09, 1.03, 37.06], [-10.78, -3.0, 37.06], [-1.09, 7.07, 37.06], [-10.78, 3.04, 35.12], [-1.09, 1.03, 35.12], [-1.11, 0.93, 33.18], [-10.77, -2.99, 33.19], [-1.13, 7.12, 33.17], [-10.81, 2.99, 31.22], [-1.06, 1.1, 31.25], [-1.22, 0.92, 29.32], [-10.83, -2.64, 29.24], [-0.99, 7.17, 29.28]], "largest_force_eV_per_A": 0.024}, "notes_on_the_results": {"warnings": ["In r²SCAN's narrower gaps the two crystals' bands overlap, so charge that passes between them may make the offsets too small."]}, "run_times": ["structure search with the learned potential PET-MAD and D3 (225 atoms): 723 s on 16 vCPUs (AMD EPYC).", "r²SCAN+rVV10 potentials and edges of a bulk crystal in our DFT code, 2 runs (5 atoms): 4 to 6 s each on 16 vCPUs (AMD EPYC, Intel Xeon).", "HSE06 band edges of a bulk crystal in our DFT code, 2 runs (5 atoms): 5 to 7 s each on 16 vCPUs (AMD EPYC, Intel Xeon).", "r²SCAN+rVV10 relaxation of a slab in our DFT code, 5 runs (75 to 225 atoms): 44 to 821 s each on 16 vCPUs (AMD EPYC, Intel Xeon).", "r²SCAN+rVV10 single point of a slab in our DFT code, 5 runs (75 to 225 atoms): 26 to 649 s each on 16 vCPUs (AMD EPYC, Intel Xeon)."]}